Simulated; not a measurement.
{"series": "The (101) films of MoSi2 (C11b) with both faces ending in Si that, as cut, lies 0.99 Å above the next layer, of Mo, with Cl on the upper face", "what_changes": "the thickness", "about": "These values are gathered from the members' own records, and the series may have further members that aren't given here. A pair of members is compared in the methods that have both. The methods disagree on it if two put it in opposite orders, each by more than any stated margin, and it's otherwise too close to tell if one is within that margin. Signs are counted likewise. A percentage is null where the mean size is within the margin. Agreement between methods doesn't show that they're right.", "quantities": [{"quantity": "the ballistic conductance per area along [010], in 1/(fΩ m²)", "methods_and_checks": ["Plane-wave DFT in VASP, for perfect, free-standing cuts through the crystal, relaxed in r²SCAN, and scaled to each other method's lattice. The cover has one atom in each repeat of the bare film, or 7.4 per nm². It's perfectly ordered, so it changes the bands but scatters nothing. Its atoms lie 3.2 Å apart, in rows that are 4.2 Å apart and run at 0° to [010] and 69° to [1-1-1]. Sizes are nominal. The ballistic conductance counts the open channels at 300 K, and isn't a resistivity. It hasn't been checked against measurements."], "members": [{"member": "0.59 nm, of Mo2ClSi4", "note": "Cl atoms this close in their rows probably repel one another, so they bind more weakly than in a sparser cover, and their overlap may be much of the change in conductance.", "r²SCAN": 0.392, "PBEsol": 0.391, "RPBE": 0.38}, {"member": "1.19 nm, of Mo4ClSi8", "note": "Cl atoms this close in their rows probably repel one another, so they bind more weakly than in a sparser cover, and their overlap may be much of the change in conductance.", "r²SCAN": 0.279, "PBEsol": 0.292, "RPBE": 0.278}], "agreement": {"margin": 0.003, "all methods": {"on_each_member's_sign": {"agree": 2, "disagree": 0}, "on_each_pair's_order": {"agree": 1, "disagree": 0}}, "PBEsol against r²SCAN": {"on_each_member's_sign": {"agree": 2, "disagree": 0}, "on_each_pair's_order": {"agree": 1, "disagree": 0}, "mean_difference": 0.006, "mean_absolute_difference_as_percent_of_the_mean_size": 2.1, "mean_absolute_difference_in_changes_between_members_as_percent_of_their_mean_size": 12.4}, "RPBE against r²SCAN": {"on_each_member's_sign": {"agree": 2, "disagree": 0}, "on_each_pair's_order": {"agree": 1, "disagree": 0}, "mean_difference": -0.0065, "mean_absolute_difference_as_percent_of_the_mean_size": 1.9, "mean_absolute_difference_in_changes_between_members_as_percent_of_their_mean_size": 9.7}}}, {"quantity": "the ballistic conductance per area along [1-1-1], in 1/(fΩ m²)", "methods_and_checks": ["Plane-wave DFT in VASP, for perfect, free-standing cuts through the crystal, relaxed in r²SCAN, and scaled to each other method's lattice. The cover has one atom in each repeat of the bare film, or 7.4 per nm². It's perfectly ordered, so it changes the bands but scatters nothing. Its atoms lie 3.2 Å apart, in rows that are 4.2 Å apart and run at 0° to [010] and 69° to [1-1-1]. Sizes are nominal. The ballistic conductance counts the open channels at 300 K, and isn't a resistivity. It hasn't been checked against measurements."], "members": [{"member": "0.59 nm, of Mo2ClSi4", "note": "Cl atoms this close in their rows probably repel one another, so they bind more weakly than in a sparser cover, and their overlap may be much of the change in conductance.", "r²SCAN": 0.355, "PBEsol": 0.354, "RPBE": 0.346}, {"member": "1.19 nm, of Mo4ClSi8", "note": "Cl atoms this close in their rows probably repel one another, so they bind more weakly than in a sparser cover, and their overlap may be much of the change in conductance.", "r²SCAN": 0.223, "PBEsol": 0.23, "RPBE": 0.223}], "agreement": {"margin": 0.004, "all methods": {"on_each_member's_sign": {"agree": 2, "disagree": 0}, "on_each_pair's_order": {"agree": 1, "disagree": 0}}, "PBEsol against r²SCAN": {"on_each_member's_sign": {"agree": 2, "disagree": 0}, "on_each_pair's_order": {"agree": 1, "disagree": 0}, "mean_difference": 0.003, "mean_absolute_difference_as_percent_of_the_mean_size": 1.4, "mean_absolute_difference_in_changes_between_members_as_percent_of_their_mean_size": 6.1}, "RPBE against r²SCAN": {"on_each_member's_sign": {"agree": 2, "disagree": 0}, "on_each_pair's_order": {"agree": 1, "disagree": 0}, "mean_difference": -0.0045, "mean_absolute_difference_as_percent_of_the_mean_size": 1.6, "mean_absolute_difference_in_changes_between_members_as_percent_of_their_mean_size": 6.8}}}, {"quantity": "the adsorption energy over half a molecule, in eV", "methods_and_checks": ["Plane-wave DFT in VASP, for perfect, free-standing cuts through the crystal, relaxed in r²SCAN, and scaled to each other method's lattice. The cover has one atom in each repeat of the bare film, or 7.4 per nm². It's perfectly ordered, so it changes the bands but scatters nothing. Its atoms lie 3.2 Å apart, in rows that are 4.2 Å apart and run at 0° to [010] and 69° to [1-1-1]. Sizes are nominal. The ballistic conductance counts the open channels at 300 K, and isn't a resistivity. It hasn't been checked against measurements."], "members": [{"member": "0.59 nm, of Mo2ClSi4", "note": "Cl atoms this close in their rows probably repel one another, so they bind more weakly than in a sparser cover, and their overlap may be much of the change in conductance.", "r²SCAN": -2.47, "PBEsol": -2.41, "RPBE": -1.99}, {"member": "1.19 nm, of Mo4ClSi8", "note": "Cl atoms this close in their rows probably repel one another, so they bind more weakly than in a sparser cover, and their overlap may be much of the change in conductance.", "r²SCAN": -2.44, "PBEsol": -2.36, "RPBE": -1.94}], "agreement": {"margin": 0.03, "all methods": {"on_each_member's_sign": {"agree": 2, "disagree": 0}, "on_each_pair's_order": {"agree": 0, "disagree": 0, "too_close_to_tell": 1}}, "PBEsol against r²SCAN": {"on_each_member's_sign": {"agree": 2, "disagree": 0}, "on_each_pair's_order": {"agree": 0, "disagree": 0, "too_close_to_tell": 1}, "mean_difference": 0.07, "mean_absolute_difference_as_percent_of_the_mean_size": 2.9, "mean_absolute_difference_in_changes_between_members_as_percent_of_their_mean_size": 66.7}, "RPBE against r²SCAN": {"on_each_member's_sign": {"agree": 2, "disagree": 0}, "on_each_pair's_order": {"agree": 0, "disagree": 0, "too_close_to_tell": 1}, "mean_difference": 0.49, "mean_absolute_difference_as_percent_of_the_mean_size": 20.0, "mean_absolute_difference_in_changes_between_members_as_percent_of_their_mean_size": 66.7}}}]}